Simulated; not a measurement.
{"formula": "EuYF5", "space_group": "C2/c", "property": "orbital make-up of the electronic states", "method": {"name": "r²SCAN, with Löwdin's projections of the states", "program": "our DFT code", "known_error": "In our tests on 61 crystals, our DFT code and VASP agreed within 0.05 eV on a centre and 1 point on a share nine times in ten, but another choice of orbitals often changes a share by 10 to 60% of itself, and typically moves a centre by 0.1 eV, or by 0.3 for an early metal's d and 0.7 for a metal's p."}, "notes": ["Our DFT code projects the states on free atoms' orbitals, made orthogonal by Löwdin's method, and our own script averages over energy, so counts and shares are approximate.", "A shell's centre is the mean energy of the middle 80% of its filled states, over all its element's atoms, and its marks are the means around their 10% and 90% points. Its count includes its share of the bonds, so a formally empty shell has one too.", "What a shell has below the lowest energy that is counted, as in the 2s bands of N, O and F, is left out, so its count can be short.", "Energies are from the valence-band top, and states are counted down to −12 eV. A shell may have gaps between its marks, so its centre is a mean and needn't be a level. Weight in a distant band can pull a mark far out, and the centre too.", "The shares of the highest filled and the lowest empty state are means over any states that are degenerate with them. Those within 0.3 eV can differ, since a flatter band nearby can outweigh that state.", "The rest of the states lies in shells that aren't named, such as most elements' outer s, or in no orbital, as between the atoms. At the lowest empty state it is so large that the named shells are a poor description. Most metals' empty p shells aren't projected on, so their neighbours' counts and shares take in part of that weight.", "The d shells of Eu and Y are wide enough to take in part of the neighbours' states, so their weight in the filled states can be too high.", "These states are calculated without spin–orbit coupling, which would split Eu 4f.", "The remaining notes are on the crystal's structure and ground state.", "r²SCAN can make the volume of a compound of divalent Eu 5% too small.", "r²SCAN puts europium's filled 4f states too high, so the real gap may be much wider than r²SCAN's.", "r²SCAN can choose the wrong magnetic order, or give one to a crystal that really has none."], "caution": "The crystal's structure or ground state is in some doubt; see the notes after the results.", "values": {"filled_shells": {"Eu 5d": {"electrons_per_atom": 0.6, "centre_eV": -8.37, "lower_mark_eV": -9.2, "upper_mark_eV": -7.2}, "Eu 4f": {"electrons_per_atom": 7.0, "centre_eV": -0.09, "lower_mark_eV": -0.1, "upper_mark_eV": 0.0}, "Y 4d": {"electrons_per_atom": 0.9, "centre_eV": -8.69, "lower_mark_eV": -9.3, "upper_mark_eV": -7.6}, "F 2p": {"electrons_per_atom": 5.6, "centre_eV": -7.86, "lower_mark_eV": -9.0, "upper_mark_eV": -6.9}}, "shares_within_0.3_eV_of_the_valence_band_top_percent": {"Eu 4f": 99}, "shares_within_0.3_eV_of_the_conduction_band_bottom_percent": {"Y 4d": 62, "Eu 5d": 14, "F 2p": 4, "Eu 4f": 1, "the rest": 18}, "shares_of_the_highest_filled_state_percent": {"Eu 4f": 98, "F 2p": 1}, "shares_of_the_lowest_empty_state_percent": {"Y 4d": 30, "Eu 4f": 2, "Eu 5d": 2, "F 2p": 1, "the rest": 66}, "other_spins_edge_below_the_valence_band_top_eV": 6.55, "other_spins_edge_above_the_conduction_band_bottom_eV": 0.19, "top_and_bottom_have_opposite_spins": false}, "structure": {"cell": {"a": 4.298, "b": 15.658, "c": 5.67, "beta": 93.07}, "sites": [["Eu", "4e", 0, 0.1759, 0.25], ["Y", "4e", 0, 0.4236, 0.25], ["F", "4e", 0, 0.8757, 0.25], ["F", "8f", 0.0094, 0.3102, 0.0008], ["F", "8f", 0.2346, 0.4617, 0.6027]], "relaxed_in": "r²SCAN", "starting_structure": "a guess, made by putting other elements into another crystal's structure, and relaxing or resizing it with learned potentials"}, "ground_state": {"method": "r²SCAN", "program": "our DFT code", "energy_above_hull_meV_per_atom": 0, "magnetic_order": "ferromagnetic", "kind_of_order_is_decided_in_this_method": false}, "notes_on_the_results": {"notes": ["The remaining notes are on the crystal's structure and ground state.", "The magnetic order is undecided, since the lowest states are too close to rank with confidence.", "The gap depends on the order: in r²SCAN and on the same k-points, another state, with opposed spins and no net moment, has a gap that is 0.09 eV wider."]}, "run_times": {"this_property": ["Our DFT code, r²SCAN single point with density of states (14 atoms, 180 k-points, 1,960-point k-mesh for the density of states, spin-polarised): 2.0 min on 16 vCPUs (Intel Xeon)."]}}